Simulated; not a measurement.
{"formula": "Y2RhSbO7", "space_group": "Imma", "property": "lattice thermal conductivity", "of": {"temperature_K": 300}, "method": {"name": "the phonons' Boltzmann equation with three-phonon, four-phonon and isotope scattering, and wave-like tunnelling between branches, on forces from r²SCAN", "program": "The DFT code, phono3py 4.13 and FourPhonon 1.3, with our own scripts for the force constants", "known_error": "In our test of r²SCAN near 300 K on 44 crystals that are bonded in three dimensions, it lay typically 13% above single crystals' measured values and 50% above polycrystals', and one in ten was off by a factor of 2."}, "notes": ["The crystal is taken as perfectly ordered, and any mixing of its elements on one kind of site, as in a solid solution, would usually lower the conductivity, and greatly if their masses differ widely.", "The conductivity is a mean over directions, for the perfect lattice as it is at 0 K, whether or not that survives to this temperature.", "The force constants were fitted to the forces in 64 randomly displaced supercells, with Born charges found by perturbation theory with r²SCAN.", "The strongest bonds set the cubic forces' share, which says little of a loosely held atom.", "The carriers' medians are weighted by the heat that each mode carries, and that of the free path needn't be the product of the other two. These medians follow whichever modes still carry the heat, so more scattering can raise them.", "Branches are counted from the lowest at each wavevector.", "The phonons' mesh has 250 wavevectors, and a listed mode's share of the heat is that of all its equivalent wavevectors together. The modes nearest Γ also stand for the longer waves that the mesh misses, so their shares, and those of the lowest frequencies, depend on the mesh.", "Tunnelling between branches is in the conductivity, and is left out of the shares of the heat and of the medians.", "An element's sites are numbered in the order in which the structure lists them.", "Wavevectors q are in the reciprocal axes of the conventional cell.", "The values leave out spin–orbit coupling.", "The remaining notes are on the crystal's structure and ground state.", "In our tests on compounds of Rh, Ir, Pd, Pt or Au with oxygen or a halogen, the gap in r²SCAN was typically 30 to 50% narrower than HSE06's, which may itself be too wide."], "values": {"conductivity_W_per_m_K": 8.1, "conductivity_by_axis_W_per_m_K": {"a": 7.5, "b": 8.7, "c": 8.1}, "isotopically_pure_conductivity_W_per_m_K": 8.1, "conductivity_in_100_nm_grains_W_per_m_K": 4.3, "conductivity_by_axis_within_one_100_nm_grain_W_per_m_K": {"a": 4.1, "b": 4.7, "c": 4.2}, "frequency_below_which_heat_is_carried_in_100_nm_grains_cm-1": {"50%": 83, "90%": 256}, "percent_of_heat_by_the_lowest_three_branches_in_100_nm_grains": 59, "lattice_thermal_diffusivity_mm2_per_s": 3.2, "isochoric_heat_capacity_MJ_per_m3_K": 2.57, "heat_carriers": {"median_free_path_nm": 73, "median_speed_km_per_s": 3.8, "median_lifetime_ps": 17, "percent_of_heat_capacity_that_carries_half_the_heat": 0.37}, "frequency_below_which_heat_is_carried_cm-1": {"50%": 59, "90%": 164}, "percent_of_heat_by_frequency_cm-1": {"0 to 50": 44, "50 to 100": 36, "100 to 150": 9, "150 to 200": 4, "200 to 250": 2, "250 to 300": 1, "over 300": 4}, "percent_of_heat_by_branch": {"1": 28, "2": 30, "3": 19, "4": 3, "5": 2, "6": 1, "7 to 66": 17}, "modes_that_carry_the_most_heat": [{"branch": 3, "at": "q = (0, 0, 1/5)", "equivalent_wavevectors": 2, "frequency_cm-1": 47, "speed_km_per_s": 7.1, "lifetime_ps": 71, "percent_of_heat": 7.5}, {"branch": 2, "at": "q = (1/5, 0, 0)", "equivalent_wavevectors": 2, "frequency_cm-1": 37, "speed_km_per_s": 3.8, "lifetime_ps": 130, "percent_of_heat": 6.5}, {"branch": 1, "at": "q = (0, 1/5, 0)", "equivalent_wavevectors": 2, "frequency_cm-1": 37, "speed_km_per_s": 3.9, "lifetime_ps": 120, "percent_of_heat": 6.2}, {"branch": 2, "at": "q = (0, 1/5, 1/5)", "equivalent_wavevectors": 4, "frequency_cm-1": 44, "speed_km_per_s": 3.7, "lifetime_ps": 61, "percent_of_heat": 4.4}, {"branch": 1, "at": "q = (0, 1/5, 1/5)", "equivalent_wavevectors": 4, "frequency_cm-1": 44, "speed_km_per_s": 3.7, "lifetime_ps": 51, "percent_of_heat": 3.7}, {"branch": 2, "at": "q = (1/5, 0, 1/5)", "equivalent_wavevectors": 4, "frequency_cm-1": 46, "speed_km_per_s": 3.8, "lifetime_ps": 48, "percent_of_heat": 3.6}, {"branch": 1, "at": "q = (1/5, 0, 1/5)", "equivalent_wavevectors": 4, "frequency_cm-1": 45, "speed_km_per_s": 3.8, "lifetime_ps": 39, "percent_of_heat": 3.0}, {"branch": 3, "at": "q = (0, 1/5, 0)", "equivalent_wavevectors": 2, "frequency_cm-1": 68, "speed_km_per_s": 7.1, "lifetime_ps": 17, "percent_of_heat": 2.8}], "heat_capacity_weighted_anharmonic_linewidth_percent_of_frequency": 2.3, "cubic_forces_at_classical_thermal_displacements_percent_of_harmonic": 14, "four_phonon_percent_of_heat_carrying_phonons_scattering": 8, "tunnelling_percent_of_conductivity": 7}, "structure": {"cell": {"a": 7.197, "b": 7.319, "c": 10.195}, "sites": [["Y", "4a", 0, 0, 0], ["Y", "4c", 0.25, 0.25, 0.25], ["Rh", "4d", 0.25, 0.25, 0.75], ["Sb", "4b", 0, 0, 0.5], ["O", "4e", 0, 0.25, 0.1286], ["O", "4e", 0, 0.25, 0.4232], ["O", "4e", 0, 0.25, 0.8486], ["O", "16j", 0.2056, 0.0332, 0.6261]], "relaxed_in": "r²SCAN", "starting_structure": "a guess, made by putting other elements into another crystal's structure, and relaxing or resizing it with learned potentials"}, "ground_state": {"method": "r²SCAN", "program": "dft", "energy_above_hull_meV_per_atom": 0, "magnetic_order": "none"}, "notes_on_the_results": {"notes": ["The conductivity would be 10% higher without four-phonon scattering, and unchanged in the relaxation-time approximation.", "Our own correction for the longest sound waves, which phono3py's mesh samples poorly, gives 21% of the conductivity.", "The grains' walls are taken to scatter every phonon. The conductivity in grains includes 0.55 W/(m K) of tunnelling, which was calculated again with the walls' scattering added to the modes' widths. The values by axis within one grain include tunnelling.", "Tunnelling isn't calculated again for the mean values without four-phonon scattering and with one isotope of each element, but is held at 0.54 W/(m K).", "By the fitted force constants, the lowest optical mode at Γ is 82 cm⁻¹, with 96% of its kinetic energy on Y (67% on Y1 and 29% on Y2); and the lowest mode of the waves that double the cell, at q = (0, 1/2, 1/2), is 83 cm⁻¹, with 79% of its kinetic energy on Y (54% on Y2 and 25% on Y1) and 12% on Sb. A mode can be low because its atoms are heavy, so these shares needn't show which atom is held most loosely.", "A separate calculation of its harmonic spectrum, by frozen waves, found no imaginary mode at its own wavevectors."]}, "run_times": {"this_property": ["Drawing of randomly displaced supercells: 3 s on 4 vCPUs (AMD EPYC).", "r²SCAN single point, 68 runs: from 9 s (66 atoms, 9 k-points) to 45 s (66 atoms, 32 k-points) on 16 vCPUs (AMD EPYC), summing to 28 min.", "r²SCAN DFPT permittivity and Born charges with their ground state (22 atoms, 72 k-points, further k-points of its own for the field's response): 28 s on 16 vCPUs (AMD EPYC).", "phono3py and FourPhonon, phonon Boltzmann transport with three-phonon scattering and randomly sampled four-phonon processes, after a fit of force constants to given forces (22 atoms, 250 three-phonon q-points): 3.8 min on 16 vCPUs (AMD EPYC).", "Together these used 8.6 vCPU-hours."]}}